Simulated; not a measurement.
{"formula": "La3Pt5Si", "space_group": "Imma", "property": "plasma frequency and Fermi velocity", "method": {"name": "r²SCAN", "program": "The DFT code and BoltzTraP2 26.3.1", "known_error": "In our tests on 28 metals, its plasma frequencies missed the measured ones by 13% in the median and were mostly too high, most of all in the magnets Fe and FeSn, at 1.7 and 2.6 times the measured."}, "notes": ["BoltzTraP2 interpolated the bands from 655 irreducible k-points. The sums over the Fermi surface are at 300 K, without spin–orbit coupling. The plasma frequency is Drude's, unscreened. All electrons are taken to have one mean free path λ, which isn't calculated. Correlations that make electrons heavier are left out."], "structure": {"cell": {"a": 7.499, "b": 13.181, "c": 7.62}, "sites": [["La", "4e", 0, 0.25, 0.631], ["La", "8h", 0, 0.0487, 0.2746], ["Pt", "4c", 0.25, 0.25, 0.25], ["Pt", "16j", 0.1981, 0.1095, 0.936], ["Si", "4e", 0, 0.25, 0.0395]], "relaxed_in": "r²SCAN", "starting_structure": "a guess, made by putting other elements into another crystal's structure, and relaxing or resizing it with learned potentials"}, "values": {"plasma_frequency_eV": 2.53, "rms_fermi_velocity_1e5_m_per_s": 3.23, "resistivity_times_mean_free_path_1e-16_ohm_m2": 27.8, "lowest_plasma_frequency_eV": 2.2, "highest_plasma_frequency_eV": 2.97, "resistivity_times_mean_free_path_along_best_axis_1e-16_ohm_m2": 22.5, "resistivity_times_mean_free_path_along_worst_axis_1e-16_ohm_m2": 33.2}, "ground_state": {"method": "r²SCAN", "program": "dft", "energy_above_hull_meV_per_atom": 16, "magnetic_order": "none"}, "notes_on_the_results": {"notes": ["The plasma frequency is 2.97 eV along a, 2.37 along b and 2.20 along c, with a root mean square of 2.53. On their own k-mesh, these sums have 0.49 states per eV and atom at the Fermi level.", "The resistivity times λ is 22.5 × 10⁻¹⁶ Ω m² along a, 29.9 along b and 33.2 along c, with a harmonic mean of 27.8."]}, "run_times": {"this_property": ["r²SCAN single point with band energies, 7 runs (18 atoms, 135 k-points): from 30 s (bands at 102 k-points) to 2.6 min (bands at 258 k-points) on 16 vCPUs (Intel Xeon), summing to 12 min.", "BoltzTraP2, band interpolation and Boltzmann transport, 4 runs (18 atoms, 7 bands): from 3 s (40 irreducible k-points) to 4 s (655 irreducible k-points) on 4 vCPUs, summing to 13 s.", "Together these used 3.2 vCPU-hours."]}}